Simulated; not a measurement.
{"material": "amorphous Si₆₁Al₃₉ oxide", "family": "silicate, aluminate and oxynitride glasses", "design": {"Al": 39, "Mg": 0, "Sr": 0, "La": 0, "Y": 0, "Sc": 0, "Ta": 0, "Ti": 0, "nitrogen": 0}, "nominal_atomic_percent": {"Si": 21.75, "Al": 13.9, "O": 64.35}, "method": "One small cell of this glass, which a learned potential quenched from the melt. r²SCAN in the DFT code relaxed the atoms without spin, in a cell whose volume the potential had set, and HSE06 was run on the result. A gap lies between a cell's highest filled and lowest empty levels at Γ, so tail and defect states count. The formation energy is from the elements' crystals and O₂ and N₂ molecules, with no correction. The quench is many orders of magnitude faster than any real melt's, and the glass has no hydrogen or pores, so a deposited film may be denser or lighter. This composition may crystallise or unmix when it is really melted.", "check_against_measurements": "None of these values has been checked against measurements.", "atoms_in_the_cell": {"Al": 12, "O": 52, "Si": 17}, "shows_crystalline_order": false, "formation_energy_ev_per_atom": -2.956, "r2scan_gap_ev": 4.047, "hse06_gap_ev": 5.147, "relaxation": {"converged": true, "steps": 6, "energy_change_ev": -0.098, "largest_force_left_ev_per_angstrom": 0.041}, "structure_from_the_learned_potential": {"cubic_cell_side_angstrom": 10.415, "positions_angstrom": {"Al": [[4.483, 7.537, 5.725], [4.949, 2.676, 8.7], [5.53, 4.938, 0.414], [0.188, 2.715, 10.007], [9.513, 9.23, 5.952], [0.286, 5.553, 9.262], [2.579, 7.728, 7.497], [1.308, 8.051, 10.008], [1.966, 8.459, 4.353], [9.517, 1.4, 7.03], [2.859, 2.717, 4.864], [8.54, 7.209, 4.338]], "O": [[9.446, 10.009, 7.554], [2.665, 7.509, 5.73], [1.08, 3.717, 8.707], [7.185, 4.898, 10.302], [0.935, 9.516, 5.574], [0.869, 5.035, 2.543], [5.916, 3.478, 7.487], [5.575, 5.39, 2.089], [9.146, 0.589, 5.378], [5.335, 0.95, 4.374], [9.421, 6.183, 8.294], [3.252, 9.522, 3.864], [0.129, 9.286, 9.901], [9.168, 8.925, 4.141], [2.926, 8.402, 0.158], [0.624, 6.629, 0.483], [9.861, 1.396, 9.11], [1.532, 6.891, 8.606], [4.969, 6.565, 4.439], [8.641, 4.812, 2.09], [7.941, 0.635, 2.868], [9.504, 5.77, 4.305], [7.179, 7.208, 3.334], [7.958, 10.018, 9.69], [2.341, 9.47, 7.718], [8.548, 2.788, 7.1], [2.974, 6.182, 1.467], [8.635, 7.62, 6.175], [6.919, 7.13, 8.176], [7.646, 5.206, 6.527], [6.935, 3.064, 5.086], [4.939, 7.863, 2.042], [0.108, 0.544, 3.056], [5.812, 1.153, 8.857], [3.08, 0.817, 5.711], [8.092, 2.502, 0.88], [2.058, 2.214, 3.468], [6.248, 0.494, 0.93], [4.692, 3.672, 10.091], [4.37, 7.328, 7.607], [4.383, 3.348, 4.499], [6.187, 2.576, 2.623], [0.752, 2.247, 1.131], [9.723, 4.242, 10.215], [1.297, 7.614, 2.997], [1.002, 1.43, 7.067], [3.299, 2.284, 8.149], [2.054, 3.575, 6.139], [9.999, 3.07, 3.477], [4.986, 9.198, 5.767], [4.922, 6.645, 10.096], [5.588, 9.02, 9.437]], "Si": [[9.463, 10.21, 9.21], [6.371, 0.008, 9.792], [9.154, 0.144, 3.775], [7.235, 3.609, 6.607], [9.826, 4.671, 3.192], [8.32, 4.136, 0.676], [5.701, 6.7, 2.996], [7.108, 1.55, 1.802], [1.867, 0.072, 6.585], [5.712, 2.546, 4.175], [8.181, 6.473, 7.354], [3.927, 7.385, 0.892], [1.428, 6.4, 1.941], [5.515, 7.558, 8.798], [0.671, 2.058, 2.717], [1.97, 2.897, 7.571], [4.26, 10.29, 4.852]]}}, "structure_relaxed_by_dft": {"cubic_cell_side_angstrom": 10.415, "positions_angstrom": {"Al": [[4.476, 7.539, 5.725], [4.974, 2.663, 8.697], [5.531, 4.895, 0.425], [0.187, 2.713, 10.015], [9.498, 9.242, 5.948], [0.257, 5.577, 9.281], [2.561, 7.737, 7.485], [1.316, 8.07, 10.007], [1.974, 8.454, 4.333], [9.513, 1.406, 7.034], [2.868, 2.761, 4.865], [8.54, 7.207, 4.318]], "O": [[9.455, 10.008, 7.557], [2.66, 7.506, 5.728], [1.088, 3.688, 8.709], [7.186, 4.888, 10.299], [0.932, 9.5, 5.568], [0.875, 5.003, 2.518], [5.922, 3.491, 7.478], [5.579, 5.385, 2.087], [9.116, 0.585, 5.384], [5.333, 0.945, 4.384], [9.389, 6.203, 8.309], [3.265, 9.504, 3.872], [0.12, 9.29, 9.916], [9.17, 8.935, 4.14], [2.926, 8.396, 0.166], [0.631, 6.636, 0.481], [9.855, 1.394, 9.108], [1.511, 6.909, 8.603], [4.962, 6.562, 4.442], [8.649, 4.826, 2.095], [7.927, 0.645, 2.873], [9.542, 5.796, 4.294], [7.178, 7.212, 3.329], [7.958, 10.008, 9.681], [2.311, 9.472, 7.724], [8.552, 2.798, 7.122], [2.986, 6.163, 1.461], [8.626, 7.621, 6.165], [6.886, 7.11, 8.145], [7.659, 5.201, 6.488], [6.965, 3.034, 5.077], [4.921, 7.863, 2.058], [0.106, 0.565, 3.072], [5.849, 1.137, 8.822], [3.09, 0.813, 5.722], [8.085, 2.514, 0.886], [2.066, 2.232, 3.478], [6.249, 0.512, 0.916], [4.713, 3.629, 10.098], [4.347, 7.345, 7.614], [4.412, 3.367, 4.544], [6.172, 2.582, 2.623], [0.742, 2.251, 1.141], [9.724, 4.247, 10.214], [1.312, 7.589, 2.987], [1.0, 1.435, 7.041], [3.312, 2.282, 8.128], [2.056, 3.609, 6.147], [10.0, 3.085, 3.498], [4.999, 9.191, 5.784], [4.918, 6.629, 10.097], [5.587, 9.014, 9.455]], "Si": [[9.465, 10.211, 9.214], [6.371, 0.009, 9.786], [9.142, 0.158, 3.774], [7.235, 3.598, 6.595], [9.832, 4.676, 3.186], [8.318, 4.144, 0.679], [5.692, 6.697, 2.999], [7.098, 1.561, 1.8], [1.873, 0.073, 6.574], [5.715, 2.54, 4.18], [8.163, 6.464, 7.344], [3.928, 7.374, 0.896], [1.447, 6.371, 1.933], [5.497, 7.551, 8.809], [0.674, 2.078, 2.736], [1.986, 2.898, 7.566], [4.268, 10.278, 4.863]]}}, "run_times": ["a learned potential's quench at 7 K/ps in LAMMPS, 4 melts to a run, 4 runs (401 atoms): 2,753 to 4,219 s each on 4 vCPUs (AMD EPYC, Intel Xeon).", "a learned potential's quench of 6 small cells in LAMMPS (84 atoms): 186 s on 4 vCPUs (Intel Xeon).", "r²SCAN relaxation, 6 runs (76 to 84 atoms): 15 to 30 s each on 16 vCPUs (AMD EPYC, Intel Xeon).", "r²SCAN single point, 6 runs (76 to 84 atoms): 5 to 10 s each on 16 vCPUs (AMD EPYC, Intel Xeon).", "HSE06 single point, 6 runs (76 to 84 atoms): 11 to 61 s each on 16 vCPUs (AMD EPYC, Intel Xeon)."]}